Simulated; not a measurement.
{"material": "P4/mbm Nb₃B₂(110) on Pnma YF₃(010)", "family": "metals on semiconductors and insulators", "design": {"substrate": "YF3", "film": "Nb3B2", "fit": 1}, "method": "One abrupt interface between two stoichiometric slabs in vacuum, at 0 K, with the film strained to the substrate. Indices are on the axes of each space group's standard setting. Each crystal was relaxed beforehand in r²SCAN+rVV10 in VASP. The learned potential PET-MAD ranked its faces and endings, and with D3 chose the arrangement, and but for magnetic metals and some other magnets set the film's thinning and inner displacements and each slab's far face, which DFT holds as they are. r²SCAN+rVV10 in our DFT code (PAW, 480 eV, dipole correction) relaxed up to 6 Å on each side of the interface, and the same atoms of each slab alone, for up to three pairs of endings. The values are those of the pair with the highest work of separation less the cost of its two cuts, which is the potential's less what the bare slabs gain in DFT. Band edges are those of the unstrained bulk crystals in HSE06, plus any spin–orbit shift from r²SCAN in VASP, lined up by the atoms' potentials in each slab's middle, and followed to the interface along any field there.", "check_against_measurements": {"summary": "The barriers were compared with published measurements on 249 pairs, whatever face was measured and with a pair's two barriers related by its measured gap, and were 0.45 eV off for electrons and 0.53 for holes (root mean square), with the largest misses on wide gaps. Their differences between two substrates under one metal beat predicting none, though for electrons only narrowly without the gaps of over 5 eV, but those between two metals on one substrate didn't: they were 0.44 eV off against 0.38, though 70% of those measured at 0.2 eV or more had the right sign. The works were compared with those of 62 pairs, mostly from liquid drops on ceramics or glass and then raised by 28% (the median by which the solid metals' calculated surface energies exceed their liquids' measured surface tensions), and were 0.76 J/m² too high on average, most of all on nitrides, SiC and diamond, and their differences were worse than predicting none (1.04 against 0.54 J/m²). The dipole is unchecked. Where two metals' barriers were calculated to differ by 0.65 eV or more, the measured difference was typically a third of that, so a ranking of metals is the calculation's, and may not hold in real contacts. The 25 electron barriers that were calculated at 0.6 eV or less, with 1.5 eV or more for holes, were 0.5 eV too low on average. About a fifth of the library was added after this comparison: most of its magnets, ordered alloys and semimetals, every crystal of over 24 atoms, and those with Pr, Nd or a noble gas. Eleven electron barriers with those metals, seven of them Cr's, were then 0.77 eV off, or 0.43 without Cr on BN, which was 2.2 eV too low. Three more were stopped unfinished.", "properties": {"electron barrier": {"bar": "missed, with an error in a change of substrate of 0.63 eV, against a bar of 0.40 and 1.31 for predicting no change", "least_change_taken_as_resolved": "0.65 eV"}, "hole barrier": {"bar": "missed, with an error in a change of substrate of 0.80 eV, against a bar of 0.40 and 1.71 for predicting no change", "least_change_taken_as_resolved": "0.8 eV"}}, "failed": {"a barrier's change between two metals on one substrate": "an error of 0.44 eV, against a bar of 0.40 and 0.38 for predicting no change", "work of separation": "an error in a change of 1.04 J/m², against a bar of 0.45 and 0.54 for predicting no change"}}, "known_limit": "Against measurements of liquid metals on crystals with a gap, this method's works of separation did worse than predicting no change. They are those of ideal, clean faces, and can be many times the measured ones, above all on diamond, SiC and nitrides.", "warnings": ["Nothing tests how far the two crystals would react in time, or whether this interface could be grown. Other faces, endings or oxygen contents can give very different values."], "substrate": {"formula": "YF3", "space_group": "Pnma", "lattice_lengths_A": [6.37, 6.835, 4.34], "face": "(010)", "cells_in_the_ending": 1, "outer_planes_before_relaxing": "F₂, Y₂F₂ at 1.3 Å, F₂ at 2.6 Å", "on_the_relaxed_bare_face": "each element's outermost atom lies at a depth of 0.0 Å for F and 1.3 Å for Y", "hse06_gap_eV": 10.31, "r2scan_rvv10_gap_without_spin_orbit_coupling_eV": 8.72, "spin_orbit_coupling_included": true, "bare_ionisation_energy_eV": 10.79, "bare_electron_affinity_eV": 0.48}, "film": {"formula": "Nb3B2", "space_group": "P4/mbm", "lattice_lengths_A": [6.195, 6.195, 3.289], "face": "(110)", "cells_in_the_ending": 1, "outer_planes_before_relaxing": "B, Nb₂B₂ at 0.9 Å, B at 1.8 Å, Nb at 2.5 Å", "on_the_relaxed_bare_face": "each element's outermost atom lies at a depth of 0.0 Å for B and 0.7 Å for Nb", "note": "The lattice lengths are the unstrained crystal's, and the bare levels the strained film's.", "bare_work_function_eV": 4.95}, "fit": "2 cells of Nb₃B₂(110) on 2 of YF₃(010), with [001] along [100], in 55.3 Å² and 156 atoms; the film is strained by −0.9% and −3.2% in the plane and +1.3% along its normal", "values": {"electron_barrier_eV": 3.65, "hole_barrier_eV": 6.67, "work_of_separation_J_per_m2": 0.99, "shortest_distance_across_A": 2.22, "interface_dipole_eV": 0.82}, "standard_errors": {}, "definitions": {"electron_barrier_eV": "The substrate's conduction edge less the Fermi level.", "hole_barrier_eV": "The Fermi level less the substrate's valence edge.", "work_of_separation_J_per_m2": "The energy to part the interface into two relaxed slabs, with the film still strained.", "shortest_distance_across_A": "The shortest distance between an atom of the substrate and one of the film.", "interface_dipole_eV": "How far joining raises the film's levels against the substrate's, from where a common vacuum level puts them."}, "search": ["the learned potential PET-MAD, with D3's dispersion, relaxed 30 placings of 3 pairs of endings, and has a work of separation of 1.23 J/m² for this one", "YF₃ ends, before relaxing and in one cell of its face, in F₂, Y₂F₂ at 1.3 Å, F₂ at 2.6 Å", "Nb₃B₂ ends, before relaxing and in one cell of its face, in B, Nb₂B₂ at 0.9 Å, B at 1.8 Å, Nb at 2.5 Å"], "other_endings": ["in the same DFT with Nb₃B₂ ending in Nb, Nb at 0.6 Å, B at 1.3 Å, Nb₂B₂ at 2.2 Å (the cut goes through a plane of Nb₂, and leaves it partly filled, with Nb), which ranks 0.19 J/m² behind: electron barrier 2.30 eV, hole barrier 8.01 eV, dipole +1.00 eV and work of separation 0.88 J/m², with a bare work function of 3.78 eV for Nb₃B₂ and Nb–F nearest across (its joined cell's furthest atom, of F, moved 0.51 Å)", "in the same DFT with Nb₃B₂ ending in Nb, Nb₂ at 0.6 Å, Nb at 1.3 Å, B at 1.9 Å, which ranks 0.20 J/m² behind: electron barrier 3.03 eV, hole barrier 7.28 eV, dipole +1.31 eV and work of separation 0.78 J/m², with a bare work function of 4.82 eV for Nb₃B₂ and Nb–F nearest across (its joined cell's furthest atom, of F, moved 0.33 Å)"], "bonding": "shortest distance across 2.22 Å (Nb–F, the film's atom first); contacts within 1.17 times their covalent radii and 0.7 Å of both atoms' shortest: Nb–F 7.2 per nm² at 2.22–2.33 Å, B–Y 3.6 per nm² at 3.03 Å", "structure": {"cell_A": [[0.0, 6.37, 0.0], [-8.679, 0.0, 0.0], [0.0, 0.0, 48.0]], "symbols": "F F Y Y F F F F F F Y Y F F F F F F Y Y F F F F F F Y Y F F F F F F Y Y F F F F F F Y Y F F F F F F Y Y F F F F F F Y Y F F F F F F Y Y F F F F F F Y Y F F F F F F Y Y F F F F F F Y Y F F F F Nb Nb Nb Nb B Nb Nb B B B Nb Nb Nb Nb B Nb Nb B B B Nb Nb Nb Nb B Nb Nb B B B Nb Nb Nb Nb B Nb Nb B B B Nb Nb Nb Nb B Nb Nb B B B Nb Nb Nb Nb B Nb Nb B B B", "substrate_atoms": 96, "positions_from_the_learned_potential_A": [[-1.57, 4.19, 7.29], [-0.6, 1.01, 7.29], [-0.34, 5.56, 8.56], [-1.83, 2.38, 8.56], [-3.89, 3.32, 8.51], [-2.61, 0.13, 8.51], [-0.55, 1.05, 9.87], [-1.62, 4.24, 9.87], [-3.82, 5.33, 10.71], [-2.69, 2.14, 10.71], [-4.07, 0.84, 12.0], [-2.45, 4.02, 12.0], [-0.37, 3.05, 12.01], [-1.8, 6.23, 12.01], [-2.68, 2.13, 13.29], [-3.83, 5.31, 13.29], [-1.66, 4.24, 14.15], [-0.51, 1.06, 14.15], [-0.27, 5.54, 15.43], [-1.9, 2.35, 15.43], [-3.97, 3.32, 15.43], [-2.54, 0.13, 15.43], [-0.51, 1.06, 16.71], [-1.66, 4.24, 16.71], [-3.83, 5.31, 17.57], [-2.68, 2.13, 17.57], [-4.07, 0.83, 18.85], [-2.44, 4.02, 18.85], [-0.37, 3.05, 18.85], [-1.8, 6.24, 18.85], [-2.68, 2.13, 20.12], [-3.83, 5.31, 20.12], [-1.66, 4.24, 20.99], [-0.51, 1.06, 20.99], [-0.26, 5.52, 22.23], [-1.91, 2.33, 22.23], [-3.97, 3.32, 22.3], [-2.53, 0.12, 22.28], [-0.5, 1.04, 23.54], [-1.67, 4.22, 23.54], [-3.8, 5.35, 24.43], [-2.66, 2.09, 24.46], [-4.09, 0.85, 25.72], [-2.43, 4.01, 25.64], [-0.45, 3.07, 25.75], [-1.72, 6.25, 25.75], [-2.86, 2.25, 27.03], [-3.6, 5.37, 26.94], [-5.91, 4.19, 7.29], [-4.94, 1.01, 7.29], [-4.68, 5.56, 8.56], [-6.17, 2.38, 8.56], [-8.23, 3.32, 8.51], [-6.95, 0.13, 8.51], [-4.89, 1.05, 9.87], [-5.96, 4.24, 9.87], [-8.16, 5.33, 10.71], [-7.03, 2.14, 10.71], [-8.41, 0.84, 12.0], [-6.79, 4.02, 12.0], [-4.71, 3.05, 12.01], [-6.14, 6.23, 12.01], [-7.02, 2.13, 13.29], [-8.17, 5.31, 13.29], [-6.0, 4.24, 14.15], [-4.85, 1.06, 14.15], [-4.61, 5.54, 15.43], [-6.24, 2.35, 15.43], [-8.31, 3.32, 15.43], [-6.88, 0.13, 15.43], [-4.85, 1.06, 16.71], [-6.0, 4.24, 16.71], [-8.17, 5.31, 17.57], [-7.02, 2.13, 17.57], [-8.41, 0.83, 18.85], [-6.78, 4.02, 18.85], [-4.71, 3.05, 18.85], [-6.14, 6.24, 18.85], [-7.02, 2.13, 20.12], [-8.17, 5.31, 20.12], [-6.0, 4.24, 20.99], [-4.85, 1.06, 20.99], [-4.61, 5.54, 22.25], [-6.24, 2.35, 22.25], [-8.32, 3.31, 22.28], [-6.88, 0.13, 22.3], [-4.84, 1.07, 23.56], [-6.0, 4.25, 23.56], [-8.19, 5.28, 24.46], [-7.05, 2.16, 24.43], [-8.42, 0.83, 25.64], [-6.76, 4.04, 25.72], [-4.74, 3.08, 25.64], [-6.11, 6.26, 25.64], [-7.25, 2.18, 26.94], [-8.0, 5.44, 27.04], [-5.43, 5.49, 40.71], [-3.28, 3.89, 40.34], [-7.57, 3.89, 40.35], [-1.09, 5.48, 39.52], [-5.43, 3.89, 38.96], [-3.88, 5.48, 38.01], [-6.97, 5.48, 38.01], [-2.02, 3.89, 38.06], [-0.16, 3.89, 38.06], [-5.43, 3.89, 37.09], [-1.09, 5.48, 36.45], [-7.6, 3.89, 35.83], [-3.25, 3.89, 35.83], [-5.43, 5.48, 35.21], [-1.09, 3.89, 34.56], [-8.21, 5.48, 33.63], [-2.64, 5.48, 33.63], [-6.34, 3.89, 33.63], [-4.51, 3.89, 33.63], [-1.09, 3.89, 32.71], [-5.43, 5.49, 32.04], [-3.27, 3.89, 31.39], [-7.58, 3.9, 31.39], [-1.09, 5.49, 30.78], [-5.43, 3.89, 30.21], [-3.9, 5.47, 29.09], [-6.99, 5.49, 29.06], [-1.95, 3.91, 29.34], [-0.23, 3.88, 29.36], [-5.45, 3.9, 28.51], [-5.43, 2.3, 40.71], [-3.28, 0.71, 40.34], [-7.57, 0.71, 40.35], [-1.09, 2.3, 39.52], [-5.43, 0.71, 38.96], [-3.88, 2.3, 38.01], [-6.97, 2.3, 38.01], [-2.02, 0.71, 38.06], [-0.16, 0.71, 38.06], [-5.43, 0.71, 37.09], [-1.09, 2.3, 36.45], [-7.6, 0.71, 35.83], [-3.25, 0.71, 35.83], [-5.43, 2.3, 35.21], [-1.09, 0.71, 34.56], [-8.21, 2.3, 33.63], [-2.64, 2.3, 33.63], [-6.34, 0.71, 33.63], [-4.51, 0.71, 33.63], [-1.09, 0.71, 32.71], [-5.43, 2.3, 32.04], [-3.27, 0.71, 31.39], [-7.58, 0.71, 31.39], [-1.09, 2.3, 30.78], [-5.42, 0.71, 30.21], [-3.86, 2.31, 29.06], [-6.95, 2.29, 29.09], [-1.94, 0.69, 29.36], [-0.22, 0.73, 29.34], [-5.4, 0.71, 28.51]], "relaxed_positions_A": [[-1.57, 4.19, 7.29], [-0.6, 1.01, 7.29], [-0.34, 5.56, 8.56], [-1.83, 2.38, 8.56], [-3.89, 3.32, 8.51], [-2.61, 0.13, 8.51], [-0.55, 1.05, 9.87], [-1.62, 4.24, 9.87], [-3.82, 5.33, 10.71], [-2.69, 2.14, 10.71], [-4.07, 0.84, 12.0], [-2.45, 4.02, 12.0], [-0.37, 3.05, 12.01], [-1.8, 6.23, 12.01], [-2.68, 2.13, 13.29], [-3.83, 5.31, 13.29], [-1.66, 4.24, 14.15], [-0.51, 1.06, 14.15], [-0.27, 5.54, 15.43], [-1.9, 2.35, 15.43], [-3.97, 3.32, 15.43], [-2.54, 0.13, 15.43], [-0.51, 1.06, 16.71], [-1.66, 4.24, 16.71], [-3.83, 5.31, 17.57], [-2.68, 2.13, 17.57], [-4.07, 0.83, 18.85], [-2.44, 4.02, 18.85], [-0.37, 3.05, 18.85], [-1.8, 6.24, 18.85], [-2.68, 2.13, 20.12], [-3.83, 5.31, 20.12], [-1.66, 4.24, 20.99], [-0.51, 1.06, 20.99], [-0.27, 5.53, 22.26], [-1.9, 2.34, 22.26], [-3.97, 3.33, 22.27], [-2.54, 0.14, 22.26], [-0.5, 1.05, 23.52], [-1.67, 4.24, 23.52], [-3.81, 5.35, 24.42], [-2.69, 2.1, 24.42], [-4.08, 0.85, 25.74], [-2.45, 4.0, 25.64], [-0.47, 3.06, 25.68], [-1.7, 6.25, 25.68], [-2.83, 2.23, 27.0], [-3.53, 5.4, 26.93], [-5.91, 4.19, 7.29], [-4.94, 1.01, 7.29], [-4.68, 5.56, 8.56], [-6.17, 2.38, 8.56], [-8.23, 3.32, 8.51], [-6.95, 0.13, 8.51], [-4.89, 1.05, 9.87], [-5.96, 4.24, 9.87], [-8.16, 5.33, 10.71], [-7.03, 2.14, 10.71], [-8.41, 0.84, 12.0], [-6.79, 4.02, 12.0], [-4.71, 3.05, 12.01], [-6.14, 6.23, 12.01], [-7.02, 2.13, 13.29], [-8.17, 5.31, 13.29], [-6.0, 4.24, 14.15], [-4.85, 1.06, 14.15], [-4.61, 5.54, 15.43], [-6.24, 2.35, 15.43], [-8.31, 3.32, 15.43], [-6.88, 0.13, 15.43], [-4.85, 1.06, 16.71], [-6.0, 4.24, 16.71], [-8.17, 5.31, 17.57], [-7.02, 2.13, 17.57], [-8.41, 0.83, 18.85], [-6.78, 4.02, 18.85], [-4.71, 3.05, 18.85], [-6.14, 6.24, 18.85], [-7.02, 2.13, 20.12], [-8.17, 5.31, 20.12], [-6.0, 4.24, 20.99], [-4.85, 1.06, 20.99], [-4.62, 5.55, 22.28], [-6.23, 2.36, 22.28], [-8.31, 3.32, 22.26], [-6.88, 0.15, 22.27], [-4.85, 1.07, 23.55], [-6.0, 4.26, 23.55], [-8.16, 5.28, 24.42], [-7.04, 2.17, 24.42], [-8.4, 0.82, 25.64], [-6.77, 4.04, 25.74], [-4.74, 3.08, 25.62], [-6.11, 6.27, 25.62], [-7.32, 2.21, 26.93], [-8.02, 5.41, 27.0], [-5.43, 5.47, 40.73], [-3.27, 3.88, 40.36], [-7.57, 3.88, 40.36], [-1.09, 5.47, 39.53], [-5.43, 3.88, 38.98], [-3.88, 5.47, 38.03], [-6.97, 5.47, 38.03], [-2.02, 3.88, 38.08], [-0.15, 3.88, 38.08], [-5.43, 3.88, 37.11], [-1.09, 5.47, 36.47], [-7.6, 3.88, 35.85], [-3.25, 3.88, 35.85], [-5.43, 5.47, 35.23], [-1.08, 3.88, 34.58], [-8.21, 5.47, 33.63], [-2.64, 5.47, 33.63], [-6.35, 3.88, 33.63], [-4.51, 3.88, 33.63], [-1.09, 3.88, 32.71], [-5.43, 5.47, 32.04], [-3.27, 3.87, 31.41], [-7.58, 3.88, 31.39], [-1.09, 5.47, 30.78], [-5.43, 3.87, 30.21], [-3.92, 5.45, 29.11], [-6.97, 5.48, 29.08], [-1.96, 3.89, 29.37], [-0.23, 3.87, 29.37], [-5.44, 3.88, 28.46], [-5.43, 2.29, 40.73], [-3.27, 0.69, 40.36], [-7.57, 0.69, 40.36], [-1.09, 2.28, 39.53], [-5.43, 0.69, 38.98], [-3.88, 2.28, 38.03], [-6.97, 2.28, 38.03], [-2.02, 0.69, 38.08], [-0.15, 0.69, 38.08], [-5.43, 0.69, 37.11], [-1.09, 2.28, 36.47], [-7.6, 0.69, 35.85], [-3.25, 0.69, 35.85], [-5.43, 2.28, 35.23], [-1.08, 0.69, 34.58], [-8.21, 2.29, 33.63], [-2.64, 2.28, 33.63], [-6.35, 0.69, 33.63], [-4.5, 0.69, 33.63], [-1.09, 0.69, 32.71], [-5.42, 2.28, 32.04], [-3.27, 0.69, 31.4], [-7.58, 0.69, 31.4], [-1.08, 2.29, 30.78], [-5.42, 0.69, 30.21], [-3.88, 2.29, 29.08], [-6.93, 2.27, 29.11], [-1.94, 0.68, 29.37], [-0.21, 0.7, 29.37], [-5.41, 0.7, 28.46]], "largest_force_eV_per_A": 0.031}, "run_times": ["structure search with the learned potential PET-MAD and D3 (156 atoms): 421 s on 16 vCPUs (AMD EPYC).", "r²SCAN+rVV10 potentials and edges of a bulk crystal in our DFT code (16 atoms): 5 s on 16 vCPUs (AMD EPYC).", "HSE06 band edges of a bulk crystal in our DFT code (16 atoms): 9 s on 16 vCPUs (Intel Xeon).", "r²SCAN+rVV10 relaxation of a slab in our DFT code, 7 runs (60 to 156 atoms): 74 to 1,049 s each on 16 vCPUs (AMD EPYC, Intel Xeon).", "r²SCAN+rVV10 single point of a slab in our DFT code, 7 runs (60 to 156 atoms): 35 to 323 s each on 16 vCPUs (AMD EPYC)."]}